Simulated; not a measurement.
{"formula": "FrTiSe2", "space_group": "C2/c", "property": "effective masses", "method": {"name": "r²SCAN+rVV10 without spin–orbit coupling or phonons, as the bare bands' conductivity masses, averaged over each edge's carriers at 300 K", "program": "The DFT code and BoltzTraP2 26.3.1"}, "notes": ["A carrier's mass is the harmonic mean over directions.", "The distance to the next band is the least at one k-point, among the states within 0.1 eV of the edge.", "The moments are held in their order, which a real crystal may have lost at 300 K. Another order, even of nearly the same energy, can halve or double a heavy mass.", "Values are capped at 50 mₑ. A heavier mass is only rough, and the interpolation's noise can make it far too light.", "The remaining notes are on the crystal's structure and ground state.", "Nearly all the compounds of Fr from which the hull is built are copies of like elements' compounds, so a missing competing phase is likelier than usual.", "Without a U, the gap in r²SCAN+rVV10 of a compound with moments on an open d shell can be several times too narrow.", "r²SCAN+rVV10 can choose the wrong magnetic order, or give one to a crystal that really has none."], "caution": "Some of these results are doubtful; see the notes after them.", "values": {"electron_mass_mₑ": 1.9, "electron_masses_by_direction_mₑ": {"along c": 0.62, "along b": "over 50", "normal to the bc plane": "over 50"}, "electron_density_of_states_mass_mₑ": 5.7, "effective_density_of_conduction_states_at_300_K_per_cm3": 3.4e+20, "distance_to_the_next_conduction_band_of_its_spin_eV": 0.16, "hole_mass_mₑ": 6.9, "hole_masses_by_direction_mₑ": {"along c": 2.4, "along b": "over 50", "normal to the bc plane": "over 50"}, "hole_density_of_states_mass_mₑ": 13, "effective_density_of_valence_states_at_300_K_per_cm3": 1.1e+21, "distance_to_the_next_valence_band_of_its_spin_eV": 0.01}, "structure": {"cell": {"a": 7.786, "b": 12.942, "c": 6.129, "beta": 112.69}, "sites": [["Fr", "4e", 0, 0.1489, 0.25], ["Ti", "4e", 0, 0.5028, 0.25], ["Se", "8f", 0.1916, 0.3965, 0.0994]], "relaxed_in": "r²SCAN+rVV10", "starting_structure": "a guess, made by putting other elements into another crystal's structure, with its cell estimated from like compounds, by learned potentials and a fit to DFT's volumes"}, "ground_state": {"method": "r²SCAN+rVV10", "program": "dft", "energy_above_hull_meV_per_atom": 0, "magnetic_order": "antiferromagnetic", "kind_of_order_is_decided_in_this_method": false}, "notes_on_the_results": {"notes": ["Electrons: 0.62 mₑ along c, 190 along b and 590 normal to the bc plane, with a harmonic mean of 1.86. Their density-of-states mass, with all bands and valleys, is 5.69 mₑ. At the edge's own wavevector, the next band of its spin lies 0.21 eV higher. Among the states within 0.1 eV of the edge, that vertical distance falls to about 0.16 eV.", "Holes: 2.35 mₑ along c, over 200 along b and over 200 normal to the bc plane, with a harmonic mean of 6.90. Their density-of-states mass, with all bands and valleys, is 12.8 mₑ. At the edge's own wavevector, the next band of its spin lies 0.11 eV lower. Among the states within 0.1 eV of the edge, that vertical distance falls to about 0.01 eV.", "The gap of these bands, 0.90 eV, is well under HSE06's, 1.90, but HSE06 can overstate the gaps of such compounds, so either may be the nearer.", "The magnetic cell is twice as large as the crystal's primitive cell. That folds the bands, so the next band can be the same one, brought from another wavevector.", "The remaining notes are on the crystal's structure and ground state.", "The magnetic order is undecided, since the lowest states are too close to rank with confidence."], "on_the_method": {"known_error": "We have no test on magnets or on bands as narrow as its holes', whose masses depend strongly on the functional, and whose real carriers often hop as small polarons."}}, "run_times": {"this_property": ["r²SCAN+rVV10 single point with band energies, 6 runs (16 atoms, 80 k-points, spin-polarised): from 43 s (bands at 53 k-points) to 7.7 min (bands at 320 k-points) on 16 vCPUs, summing to 18 min.", "BoltzTraP2, band interpolation and Boltzmann transport (16 atoms, 12 bands, 583 irreducible k-points): 6 s on 4 vCPUs (Intel Xeon).", "Together these used 4.9 vCPU-hours."]}}